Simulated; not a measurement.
{"material": "amorphous Si₅₃La₂₉Al₁₈ oxide", "family": "silicate, aluminate and oxynitride glasses", "design": {"Al": 18, "Mg": 0, "Sr": 0, "La": 29, "Y": 0, "Sc": 0, "Ta": 0, "Ti": 0, "nitrogen": 0}, "nominal_atomic_percent": {"Si": 19.17, "La": 10.49, "Al": 6.51, "O": 63.83}, "method": "One small cell of this glass, which a learned potential quenched from the melt. r²SCAN in the DFT code relaxed the atoms without spin, in a cell whose volume the potential had set, and HSE06 was run on the result. A gap lies between a cell's highest filled and lowest empty levels at Γ, so tail and defect states count. The formation energy is from the elements' crystals and O₂ and N₂ molecules, with no correction. The quench is many orders of magnitude faster than any real melt's, and the glass has no hydrogen or pores, so a deposited film may be denser or lighter. This composition may crystallise or unmix when it is really melted.", "check_against_measurements": "None of these values has been checked against measurements.", "atoms_in_the_cell": {"Al": 6, "La": 8, "O": 51, "Si": 15}, "shows_crystalline_order": false, "formation_energy_ev_per_atom": -3.192, "r2scan_gap_ev": 4.329, "hse06_gap_ev": 5.492, "relaxation": {"converged": true, "steps": 7, "energy_change_ev": -0.142, "largest_force_left_ev_per_angstrom": 0.027}, "structure_from_the_learned_potential": {"cubic_cell_side_angstrom": 10.48, "positions_angstrom": {"Al": [[5.405, 0.356, 0.802], [5.362, 2.211, 6.273], [0.491, 4.095, 7.659], [7.014, 6.549, 5.947], [8.926, 0.112, 5.468], [4.351, 4.912, 6.947]], "La": [[3.054, 2.155, 9.917], [7.389, 2.643, 9.585], [0.273, 0.67, 8.004], [1.852, 9.416, 1.352], [6.784, 8.722, 8.495], [1.766, 6.671, 4.765], [7.88, 8.515, 1.958], [4.719, 5.826, 2.704]], "O": [[6.807, 6.259, 1.483], [4.162, 4.253, 8.584], [2.263, 7.718, 9.02], [4.061, 4.926, 0.624], [1.869, 10.069, 3.453], [5.913, 8.029, 3.12], [4.789, 0.871, 7.226], [9.775, 7.158, 2.477], [5.903, 5.423, 6.575], [3.935, 3.367, 6.092], [6.405, 4.965, 9.715], [1.343, 4.188, 6.075], [9.215, 3.704, 7.662], [10.324, 8.188, 8.355], [4.202, 8.845, 7.682], [8.726, 4.212, 2.833], [7.947, 7.258, 9.906], [1.228, 2.719, 8.434], [0.644, 5.625, 8.471], [2.579, 0.291, 8.5], [3.88, 7.515, 4.498], [7.711, 6.145, 4.412], [5.471, 1.858, 10.312], [0.42, 4.852, 1.504], [2.16, 1.984, 4.691], [8.722, 1.496, 6.501], [1.935, 6.948, 2.346], [8.244, 6.986, 7.133], [8.189, 3.737, 5.187], [3.665, 0.156, 0.815], [0.494, 7.195, 0.203], [0.188, 0.33, 5.363], [9.025, 0.889, 9.636], [6.382, 9.605, 0.015], [0.983, 0.896, 0.103], [9.676, 10.172, 1.511], [6.701, 2.863, 7.274], [6.116, 4.275, 3.47], [6.159, 8.085, 5.84], [0.04, 7.667, 5.771], [8.613, 4.665, 0.215], [2.859, 4.588, 4.052], [6.201, 0.61, 2.332], [7.786, 10.312, 4.197], [2.604, 10.193, 6.007], [8.803, 9.464, 6.837], [6.093, 1.826, 4.785], [9.569, 2.472, 1.119], [3.255, 6.336, 6.977], [4.715, 6.799, 9.156], [5.068, 10.032, 4.507]], "Si": [[9.494, 7.971, 6.935], [9.901, 0.952, 0.558], [6.283, 0.502, 3.924], [1.713, 0.404, 4.804], [7.602, 4.606, 3.941], [9.493, 4.053, 1.464], [3.567, 7.414, 8.146], [0.759, 7.065, 9.108], [4.777, 5.223, 9.722], [2.515, 3.485, 5.164], [5.23, 8.417, 4.535], [3.558, 10.338, 7.311], [8.207, 3.008, 6.586], [0.512, 6.497, 1.694], [7.486, 5.897, 0.1]]}}, "structure_relaxed_by_dft": {"cubic_cell_side_angstrom": 10.48, "positions_angstrom": {"Al": [[5.386, 0.377, 0.803], [5.374, 2.196, 6.259], [0.473, 4.086, 7.666], [7.011, 6.553, 5.908], [8.911, 0.115, 5.475], [4.363, 4.897, 6.942]], "La": [[3.044, 2.209, 10.004], [7.401, 2.68, 9.597], [0.326, 0.644, 8.009], [1.828, 9.456, 1.408], [6.762, 8.694, 8.511], [1.753, 6.66, 4.738], [7.857, 8.487, 1.999], [4.774, 5.775, 2.748]], "O": [[6.809, 6.256, 1.501], [4.188, 4.251, 8.587], [2.236, 7.747, 8.949], [4.069, 4.954, 0.612], [1.927, 10.019, 3.526], [5.867, 8.007, 3.126], [4.837, 0.825, 7.188], [9.769, 7.113, 2.424], [5.888, 5.393, 6.455], [3.93, 3.34, 6.114], [6.414, 5.014, 9.698], [1.326, 4.166, 6.084], [9.191, 3.714, 7.676], [10.28, 8.178, 8.353], [4.19, 8.836, 7.655], [8.826, 4.249, 2.848], [7.948, 7.281, 9.942], [1.212, 2.707, 8.44], [0.65, 5.619, 8.468], [2.664, 0.328, 8.593], [3.831, 7.55, 4.536], [7.716, 6.159, 4.379], [5.478, 1.885, 10.313], [0.47, 4.85, 1.435], [2.157, 1.967, 4.702], [8.741, 1.502, 6.511], [1.932, 6.962, 2.319], [8.221, 6.964, 7.133], [8.214, 3.761, 5.196], [3.634, 0.253, 0.88], [0.509, 7.225, 0.176], [0.167, 0.319, 5.337], [9.012, 0.881, 9.637], [6.321, 9.61, 10.457], [0.974, 0.89, 0.099], [9.676, 10.196, 1.536], [6.707, 2.857, 7.269], [6.206, 4.218, 3.404], [6.144, 8.084, 5.825], [0.02, 7.64, 5.773], [8.619, 4.693, 0.232], [2.875, 4.572, 4.075], [6.235, 0.548, 2.32], [7.758, 10.276, 4.225], [2.516, 10.248, 6.125], [8.785, 9.45, 6.832], [6.11, 1.827, 4.768], [9.559, 2.487, 1.081], [3.258, 6.31, 6.966], [4.704, 6.813, 9.126], [5.038, 10.038, 4.497]], "Si": [[9.473, 7.96, 6.922], [9.89, 0.948, 0.549], [6.274, 0.483, 3.924], [1.701, 0.394, 4.832], [7.658, 4.612, 3.92], [9.53, 4.067, 1.456], [3.554, 7.403, 8.109], [0.749, 7.069, 9.077], [4.782, 5.243, 9.718], [2.507, 3.472, 5.184], [5.192, 8.422, 4.537], [3.57, 10.348, 7.357], [8.21, 3.017, 6.581], [0.531, 6.498, 1.648], [7.488, 5.906, 0.121]]}}, "run_times": ["a learned potential's quench at 7 K/ps in LAMMPS, 4 melts to a run, 4 runs (398 to 401 atoms): 4,823 to 4,955 s each on 4 vCPUs (AMD EPYC).", "a learned potential's quench of 6 small cells in LAMMPS (80 atoms): 303 s on 4 vCPUs (AMD EPYC).", "r²SCAN relaxation, 6 runs (80 to 83 atoms): 30 to 73 s each on 16 vCPUs (AMD EPYC).", "r²SCAN single point, 6 runs (80 to 83 atoms): 6 to 11 s each on 16 vCPUs (AMD EPYC, Intel Xeon).", "HSE06 single point, 6 runs (80 to 83 atoms): 14 to 23 s each on 16 vCPUs (AMD EPYC)."]}